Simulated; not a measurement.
{"series": "Ordered monolayers: R = octyl; bare TiC(100); 4.29 molecules per nm²", "what_changes": "the head", "about": "These values are gathered from the members' own records, and the series may have further members that aren't given here. A pair of members is compared in the methods that have both. The methods disagree on it if two put it in opposite orders, each by more than any stated margin, and it's otherwise too close to tell if one is within that margin. Signs are counted likewise. A percentage is null where the mean size is within the margin. Agreement between methods doesn't show that they're right.", "quantities": [{"quantity": "the energy of the equation, per molecule, in eV", "methods_and_checks": ["Plane-wave PAW DFT in VASP 6.6.1, at 0 K with no vibrations. rev-vdW-DF2 relaxed the structures, and r²SCAN+rVV10, optB88-vdW and BEEF-vdW are single points on those. This slab is thin: with four more planes, two layers' changes of work function moved by 0.10 and 0.06 eV (5 and 19%), and the energy moved by at most 0.05 eV (4%). These calculations missed our marks against measured monolayers, as their changes of work function are off by 69 to 87%, mostly too negative, and their energies are unchecked. A second, harder search of 55 random layers found a packing over 0.1 eV lower for 3 of them, by up to 0.3 eV (16%). It moved their changes of work function, which depend strongly on the packing, by about 0.14 eV (12%) on average, and by up to 1.6 eV."], "members": [{"member": "R–COOH → RCOO* + ½ H₂", "rev-vdW-DF2": -1.64, "r²SCAN+rVV10": -1.67, "optB88-vdW": -2.07, "BEEF-vdW": -1.39}, {"member": "R–NH₂ → RNH₂*", "rev-vdW-DF2": -1.42, "r²SCAN+rVV10": -1.49, "optB88-vdW": -1.73, "BEEF-vdW": -0.98}, {"member": "R–PO(OH)₂ → RPO₃H* + ½ H₂", "rev-vdW-DF2": -2.34, "r²SCAN+rVV10": -2.49, "optB88-vdW": -2.82, "BEEF-vdW": -1.74}, {"member": "R–SH → RS* + ½ H₂", "rev-vdW-DF2": -1.32, "r²SCAN+rVV10": -1.32, "optB88-vdW": -1.58, "BEEF-vdW": -0.73}], "agreement": {"margin": 0.1, "all methods": {"on_each_member's_sign": {"agree": 4, "disagree": 0}, "on_each_pair's_order": {"agree": 5, "disagree": 0, "too_close_to_tell": 1}}, "r²SCAN+rVV10 against rev-vdW-DF2": {"on_each_member's_sign": {"agree": 4, "disagree": 0}, "on_each_pair's_order": {"agree": 5, "disagree": 0, "too_close_to_tell": 1}, "mean_difference": -0.0625, "mean_absolute_difference_as_percent_of_the_mean_size": 3.7, "mean_absolute_difference_in_changes_between_members_as_percent_of_their_mean_size": 14.9}, "optB88-vdW against rev-vdW-DF2": {"on_each_member's_sign": {"agree": 4, "disagree": 0}, "on_each_pair's_order": {"agree": 5, "disagree": 0, "too_close_to_tell": 1}, "mean_difference": -0.37, "mean_absolute_difference_as_percent_of_the_mean_size": 22.0, "mean_absolute_difference_in_changes_between_members_as_percent_of_their_mean_size": 23.8}, "BEEF-vdW against rev-vdW-DF2": {"on_each_member's_sign": {"agree": 4, "disagree": 0}, "on_each_pair's_order": {"agree": 5, "disagree": 0, "too_close_to_tell": 1}, "mean_difference": 0.47, "mean_absolute_difference_as_percent_of_the_mean_size": 28.0, "mean_absolute_difference_in_changes_between_members_as_percent_of_their_mean_size": 36.6}}}, {"quantity": "the change of work function, in eV", "methods_and_checks": ["Plane-wave PAW DFT in VASP 6.6.1, at 0 K with no vibrations. rev-vdW-DF2 relaxed the structures, and r²SCAN+rVV10, optB88-vdW and BEEF-vdW are single points on those. This slab is thin: with four more planes, two layers' changes of work function moved by 0.10 and 0.06 eV (5 and 19%), and the energy moved by at most 0.05 eV (4%). These calculations missed our marks against measured monolayers, as their changes of work function are off by 69 to 87%, mostly too negative, and their energies are unchecked. A second, harder search of 55 random layers found a packing over 0.1 eV lower for 3 of them, by up to 0.3 eV (16%). It moved their changes of work function, which depend strongly on the packing, by about 0.14 eV (12%) on average, and by up to 1.6 eV."], "members": [{"member": "R–COOH → RCOO* + ½ H₂", "rev-vdW-DF2": -0.5, "r²SCAN+rVV10": -0.49, "optB88-vdW": -0.47, "BEEF-vdW": -0.34}, {"member": "R–NH₂ → RNH₂*", "rev-vdW-DF2": -2.17, "r²SCAN+rVV10": -2.21, "optB88-vdW": -2.14, "BEEF-vdW": -2.12}, {"member": "R–PO(OH)₂ → RPO₃H* + ½ H₂", "rev-vdW-DF2": -0.22, "r²SCAN+rVV10": -0.16, "optB88-vdW": -0.19, "BEEF-vdW": -0.07}, {"member": "R–SH → RS* + ½ H₂", "rev-vdW-DF2": -0.83, "r²SCAN+rVV10": -0.81, "optB88-vdW": -0.79, "BEEF-vdW": -0.71}], "agreement": {"margin": 0.3, "all methods": {"on_each_member's_sign": {"agree": 3, "disagree": 0, "too_close_to_tell": 1}, "on_each_pair's_order": {"agree": 5, "disagree": 0, "too_close_to_tell": 1}}, "r²SCAN+rVV10 against rev-vdW-DF2": {"on_each_member's_sign": {"agree": 3, "disagree": 0, "too_close_to_tell": 1}, "on_each_pair's_order": {"agree": 5, "disagree": 0, "too_close_to_tell": 1}, "mean_difference": 0.0125, "mean_absolute_difference_as_percent_of_the_mean_size": 3.5, "mean_absolute_difference_in_changes_between_members_as_percent_of_their_mean_size": 5.0}, "optB88-vdW against rev-vdW-DF2": {"on_each_member's_sign": {"agree": 3, "disagree": 0, "too_close_to_tell": 1}, "on_each_pair's_order": {"agree": 5, "disagree": 0, "too_close_to_tell": 1}, "mean_difference": 0.0325, "mean_absolute_difference_as_percent_of_the_mean_size": 3.5, "mean_absolute_difference_in_changes_between_members_as_percent_of_their_mean_size": 0.5}, "BEEF-vdW against rev-vdW-DF2": {"on_each_member's_sign": {"agree": 3, "disagree": 0, "too_close_to_tell": 1}, "on_each_pair's_order": {"agree": 5, "disagree": 0, "too_close_to_tell": 1}, "mean_difference": 0.12, "mean_absolute_difference_as_percent_of_the_mean_size": 12.9, "mean_absolute_difference_in_changes_between_members_as_percent_of_their_mean_size": 5.8}}}]}